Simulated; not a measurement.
{"material": "Pna2₁ ZnGeN₂(100) on R-3m B₆As(01-12)", "family": "junctions of semiconductors and insulators", "design": {"substrate": "B6As", "film": "ZnGeN2", "fit": 1}, "method": "One abrupt interface between two stoichiometric slabs in vacuum, at 0 K, with the film strained to the substrate. Indices are on the axes of each space group's standard setting. Each crystal was relaxed beforehand in r²SCAN+rVV10 in VASP. The learned potential PET-MAD ranked its faces and endings, and with D3 chose the arrangement, and but for magnetic metals and some other magnets set the film's thinning and inner displacements and each slab's far face, which DFT holds as they are. r²SCAN+rVV10 in our DFT code (PAW, 480 eV, dipole correction) relaxed up to 6 Å on each side of the interface, and the same atoms of each slab alone, for up to three pairs of endings. The values are those of the pair with the highest work of separation less the cost of its two cuts, which is the potential's less what the bare slabs gain in DFT. Band edges are those of the unstrained bulk crystals in HSE06, plus any spin–orbit shift from r²SCAN in VASP, lined up by the atoms' potentials in each slab's middle, and followed to the interface along any field there.", "check_against_measurements": {"summary": "The valence offsets were compared with published measurements on 103 pairs, whatever face was measured, and the conduction offsets on 40, many of them derived from measured gaps. They were 0.91 and 0.93 eV off (root mean square). Half of the valence offsets were within 0.38 eV, but 19 missed by over 1 eV, and the worst by 3.9 eV. Sorted afterwards, those with a face that is said to be made neutral by a partly filled plane, or with a warning of a field, did no better than predicting no change, and those with a gap of over 6 eV were about 1.2 eV off. The work and the dipole are unchecked. About a fifth of the library was added after this comparison: most of its magnets, ordered alloys and semimetals, every crystal of over 24 atoms, and those with Pr, Nd or a noble gas.", "properties": {"valence offset": {"bar": "missed, with a mean error in a change of 0.92 eV, against a bar of 0.35 and 1.76 for predicting no change", "least_change_taken_as_resolved": "0.95 eV"}, "conduction offset": {"bar": "missed, with a mean error in a change of 0.70 eV, against a bar of 0.35 and 1.42 for predicting no change", "least_change_taken_as_resolved": "0.95 eV"}}}, "warnings": ["Nothing tests how far the two crystals would react in time, or whether this interface could be grown. Other faces, endings or oxygen contents can give very different values."], "substrate": {"formula": "B6As", "space_group": "R-3m", "lattice_lengths_A": [6.13, 6.13, 11.879], "face": "(01-12)", "cells_in_the_ending": 1, "outer_planes_before_relaxing": "B₃, As at 0.6 Å, B₃ at 1.1 Å, B₃ at 1.7 Å", "on_the_relaxed_bare_face": "each element's outermost atom lies at a depth of 0.0 Å for B and 0.2 Å for As", "hse06_gap_eV": 3.39, "r2scan_rvv10_gap_without_spin_orbit_coupling_eV": 2.84, "spin_orbit_coupling_included": true, "bare_ionisation_energy_eV": 6.6, "bare_electron_affinity_eV": 3.21}, "film": {"formula": "ZnGeN2", "space_group": "Pna2_1", "lattice_lengths_A": [5.439, 6.42, 5.182], "face": "(100)", "cells_in_the_ending": 1, "outer_planes_before_relaxing": "ZnGeN₂, ZnGeN₂ at 1.0 Å, ZnGeN₂ at 2.8 Å", "on_the_relaxed_bare_face": "each element's outermost atom lies at a depth of 0.0 Å for N, 0.3 Å for Zn and 0.5 Å for Ge", "note": "The lattice lengths are the unstrained crystal's, and the bare levels the strained film's.", "hse06_gap_eV": 3.26, "r2scan_rvv10_gap_without_spin_orbit_coupling_eV": 2.27, "spin_orbit_coupling_included": true, "bare_ionisation_energy_eV": 6.89, "bare_electron_affinity_eV": 3.62}, "fit": "1 cell of ZnGeN₂(100) on 1 of B₆As(01-12), with [001] along [01-1-1], in 32.6 Å² and 126 atoms; the film is strained by +2.5% and −4.5% in the plane and +1.1% along its normal", "values": {"valence_offset_eV": -0.57, "conduction_offset_eV": -0.7, "work_of_separation_J_per_m2": 3.69, "shortest_distance_across_A": 1.55, "interface_dipole_eV": -0.28, "alignment": "staggered (type II), with the lower conduction edge in ZnGeN₂ and the higher valence edge in B₆As"}, "standard_errors": {}, "definitions": {"valence_offset_eV": "The film's valence edge less the substrate's.", "conduction_offset_eV": "The film's conduction edge less the substrate's.", "work_of_separation_J_per_m2": "The energy to part the interface into two relaxed slabs, with the film still strained.", "shortest_distance_across_A": "The shortest distance between an atom of the substrate and one of the film.", "interface_dipole_eV": "How far joining raises the film's levels against the substrate's, from where a common vacuum level puts them."}, "search": ["the learned potential PET-MAD, with D3's dispersion, relaxed 32 placings, and has a work of separation of 4.00 J/m² for this one", "B₆As ends, before relaxing and in one cell of its face, in B₃, As at 0.6 Å, B₃ at 1.1 Å, B₃ at 1.7 Å", "ZnGeN₂ ends, before relaxing and in one cell of its face, in ZnGeN₂, ZnGeN₂ at 1.0 Å, ZnGeN₂ at 2.8 Å"], "other_endings": [], "bonding": "shortest distance across 1.55 Å (N–B, the film's atom first); contacts within 1.17 times their covalent radii and 0.7 Å of both atoms' shortest: N–B 6.1 per nm² at 1.55–1.56 Å, Ge–B 3.1 per nm² at 2.09 Å, Zn–As 3.1 per nm² at 2.46 Å", "structure": {"cell_A": [[5.311, 0.0, 0.0], [0.0, 6.13, 0.0], [0.0, 0.0, 51.2]], "symbols": "B B B As B B B B B B As B B B B B B As B B B B B B As B B B B B B As B B B B B B As B B B B B B As B B B B B B As B B B B B B As B B B B B B As B B B N Zn Ge N N Ge Zn N N Zn Ge N N Ge Zn N N Zn Ge N N Ge Zn N N Zn Ge N N Ge Zn N N Zn Ge N N Ge Zn N N Zn Ge N N Ge Zn N N Zn Ge N N Ge Zn N", "substrate_atoms": 70, "positions_from_the_learned_potential_A": [[3.68, 3.07, 6.84], [5.07, 2.26, 6.94], [5.07, 3.87, 6.95], [2.55, 6.13, 7.0], [3.62, 1.59, 7.7], [3.62, 4.54, 7.7], [0.92, 3.07, 8.02], [2.63, 3.07, 8.2], [5.21, 4.5, 8.52], [5.21, 1.63, 8.51], [0.97, 0.0, 8.85], [3.73, 4.02, 9.43], [3.73, 2.11, 9.42], [5.23, 3.07, 9.51], [1.86, 0.0, 10.63], [3.35, 5.18, 10.7], [3.35, 0.95, 10.7], [0.89, 3.06, 11.25], [1.88, 4.75, 11.66], [1.88, 1.38, 11.66], [4.44, 0.0, 11.92], [0.88, 0.0, 12.16], [3.44, 1.38, 12.41], [3.44, 4.75, 12.41], [4.43, 3.06, 12.83], [1.98, 0.95, 13.39], [1.98, 5.18, 13.39], [3.48, 0.0, 13.45], [0.07, 3.06, 14.58], [1.58, 2.12, 14.65], [1.58, 4.01, 14.65], [4.44, 0.0, 15.2], [0.11, 1.68, 15.62], [0.11, 4.45, 15.62], [2.67, 3.06, 15.87], [4.42, 3.06, 16.12], [1.67, 4.45, 16.37], [1.67, 1.68, 16.37], [2.66, 0.0, 16.79], [0.21, 4.01, 17.34], [0.21, 2.12, 17.34], [1.71, 3.06, 17.41], [3.61, 0.0, 18.54], [5.11, 5.18, 18.61], [5.11, 0.95, 18.61], [2.66, 3.06, 19.16], [3.65, 4.75, 19.58], [3.65, 1.38, 19.58], [0.9, 0.0, 19.83], [2.65, 0.0, 20.08], [5.21, 1.38, 20.33], [5.21, 4.75, 20.33], [0.88, 3.06, 20.75], [3.75, 0.95, 21.29], [3.74, 5.19, 21.29], [5.24, 6.13, 21.35], [1.86, 3.04, 22.51], [3.36, 2.13, 22.55], [3.33, 4.03, 22.55], [0.92, 6.11, 23.08], [1.93, 1.64, 23.54], [1.87, 4.43, 23.56], [4.46, 3.08, 23.75], [0.9, 3.02, 24.01], [3.43, 4.49, 24.25], [3.52, 1.68, 24.25], [4.52, 0.02, 24.69], [1.96, 3.83, 25.29], [2.11, 2.01, 25.29], [3.61, 3.14, 25.27], [4.34, 2.59, 44.36], [2.49, 2.54, 44.05], [2.4, 5.59, 43.84], [4.12, 5.55, 44.1], [1.46, 4.11, 43.48], [4.88, 4.0, 43.45], [4.94, 1.06, 43.38], [1.65, 0.96, 43.18], [4.34, 4.03, 41.59], [2.31, 4.09, 41.45], [2.28, 1.05, 41.38], [4.13, 1.11, 41.39], [1.47, 2.5, 40.62], [4.9, 2.58, 40.6], [4.92, 5.63, 40.54], [1.66, 5.7, 40.45], [4.32, 2.65, 38.83], [2.27, 2.57, 38.75], [2.26, 5.64, 38.69], [4.14, 5.55, 38.65], [1.48, 4.18, 37.87], [4.92, 4.1, 37.83], [4.93, 1.04, 37.78], [1.67, 0.96, 37.7], [4.32, 4.02, 36.07], [2.27, 4.1, 35.99], [2.26, 1.03, 35.94], [4.14, 1.11, 35.9], [1.48, 2.49, 35.12], [4.92, 2.57, 35.08], [4.93, 5.63, 35.03], [1.67, 5.71, 34.95], [4.32, 2.65, 33.32], [2.27, 2.57, 33.24], [2.26, 5.64, 33.19], [4.14, 5.55, 33.15], [1.48, 4.18, 32.37], [4.92, 4.1, 32.33], [4.93, 1.04, 32.28], [1.67, 0.96, 32.2], [4.31, 4.02, 30.59], [2.26, 4.17, 30.47], [2.26, 1.02, 30.42], [4.13, 1.07, 30.43], [1.48, 2.52, 29.68], [4.92, 2.54, 29.68], [4.91, 5.61, 29.5], [1.64, 5.76, 29.3], [4.34, 2.54, 27.96], [2.27, 2.67, 27.86], [2.26, 5.78, 27.5], [4.09, 5.46, 27.64], [1.4, 4.28, 26.67], [4.76, 3.92, 26.81], [5.05, 0.97, 26.9], [1.73, 1.24, 26.58]], "relaxed_positions_A": [[3.68, 3.07, 6.84], [5.07, 2.26, 6.94], [5.07, 3.87, 6.95], [2.55, 6.13, 7.0], [3.62, 1.59, 7.7], [3.62, 4.54, 7.7], [0.92, 3.07, 8.02], [2.63, 3.07, 8.2], [5.21, 4.5, 8.52], [5.21, 1.63, 8.51], [0.97, 0.0, 8.85], [3.73, 4.02, 9.43], [3.73, 2.11, 9.42], [5.23, 3.07, 9.51], [1.86, 0.0, 10.63], [3.35, 5.18, 10.7], [3.35, 0.95, 10.7], [0.89, 3.06, 11.25], [1.88, 4.75, 11.66], [1.88, 1.38, 11.66], [4.44, 0.0, 11.92], [0.88, 0.0, 12.16], [3.44, 1.38, 12.41], [3.44, 4.75, 12.41], [4.43, 3.06, 12.83], [1.98, 0.95, 13.39], [1.98, 5.18, 13.39], [3.48, 0.0, 13.45], [0.07, 3.06, 14.58], [1.58, 2.12, 14.65], [1.58, 4.01, 14.65], [4.44, 0.0, 15.2], [0.11, 1.68, 15.62], [0.11, 4.45, 15.62], [2.67, 3.06, 15.87], [4.42, 3.06, 16.12], [1.67, 4.45, 16.37], [1.67, 1.68, 16.37], [2.66, 0.0, 16.79], [0.21, 4.01, 17.34], [0.21, 2.12, 17.34], [1.71, 3.06, 17.41], [3.61, 0.0, 18.54], [5.11, 5.18, 18.61], [5.11, 0.95, 18.61], [2.66, 3.06, 19.16], [3.65, 4.75, 19.58], [3.65, 1.38, 19.58], [0.9, 0.0, 19.83], [2.65, 0.0, 20.08], [5.21, 1.38, 20.33], [5.21, 4.75, 20.33], [0.88, 3.06, 20.76], [3.75, 0.96, 21.3], [3.73, 5.19, 21.3], [5.25, 6.13, 21.36], [1.84, 3.05, 22.51], [3.35, 2.12, 22.56], [3.32, 4.03, 22.56], [0.91, 6.12, 23.11], [1.92, 1.65, 23.55], [1.86, 4.43, 23.57], [4.44, 3.09, 23.75], [0.89, 3.02, 24.02], [3.42, 4.49, 24.27], [3.5, 1.68, 24.26], [4.5, 0.02, 24.71], [1.95, 3.83, 25.31], [2.11, 2.01, 25.32], [3.6, 3.13, 25.29], [4.33, 2.59, 44.4], [2.48, 2.54, 44.09], [2.39, 5.58, 43.87], [4.11, 5.55, 44.14], [1.45, 4.11, 43.51], [4.87, 4.0, 43.48], [4.93, 1.06, 43.42], [1.64, 0.96, 43.22], [4.34, 4.03, 41.63], [2.3, 4.08, 41.48], [2.27, 1.05, 41.42], [4.12, 1.11, 41.42], [1.46, 2.5, 40.66], [4.89, 2.58, 40.63], [4.92, 5.62, 40.58], [1.65, 5.7, 40.49], [4.31, 2.64, 38.86], [2.26, 2.57, 38.78], [2.26, 5.63, 38.73], [4.13, 5.55, 38.69], [1.47, 4.18, 37.91], [4.91, 4.1, 37.87], [4.92, 1.03, 37.81], [1.66, 0.96, 37.73], [4.31, 4.02, 36.11], [2.26, 4.1, 36.03], [2.26, 1.03, 35.97], [4.13, 1.11, 35.94], [1.47, 2.49, 35.16], [4.91, 2.57, 35.12], [4.92, 5.63, 35.06], [1.66, 5.71, 34.98], [4.31, 2.64, 33.36], [2.26, 2.57, 33.28], [2.26, 5.63, 33.22], [4.13, 5.55, 33.18], [1.47, 4.18, 32.41], [4.91, 4.1, 32.37], [4.92, 1.03, 32.31], [1.66, 0.96, 32.23], [4.3, 4.02, 30.63], [2.26, 4.17, 30.51], [2.25, 1.02, 30.46], [4.12, 1.06, 30.47], [1.47, 2.53, 29.72], [4.91, 2.54, 29.71], [4.9, 5.6, 29.53], [1.63, 5.77, 29.33], [4.33, 2.54, 27.99], [2.26, 2.68, 27.88], [2.25, 5.78, 27.52], [4.09, 5.46, 27.68], [1.4, 4.28, 26.69], [4.76, 3.92, 26.83], [5.04, 0.96, 26.92], [1.73, 1.23, 26.6]], "largest_force_eV_per_A": 0.015}, "run_times": ["structure search with the learned potential PET-MAD and D3 (126 atoms): 313 s on 16 vCPUs (AMD EPYC).", "r²SCAN+rVV10 potentials and edges of a bulk crystal in our DFT code, 2 runs (14 to 16 atoms): 6 to 10 s each on 16 vCPUs (AMD EPYC).", "HSE06 band edges of a bulk crystal in our DFT code, 2 runs (14 to 16 atoms): 7 to 16 s each on 16 vCPUs (AMD EPYC).", "r²SCAN+rVV10 relaxation of a slab in our DFT code, 3 runs (56 to 126 atoms): 54 to 372 s each on 16 vCPUs (AMD EPYC, Intel Xeon).", "r²SCAN+rVV10 single point of a slab in our DFT code, 3 runs (56 to 126 atoms): 62 to 100 s each on 16 vCPUs (Intel Xeon)."]}